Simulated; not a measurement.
{"series": "Wet etching by HO₂⁻, as an oxidant, with 6 further water molecules: Si–SiH₃, with OH or SiH₃ on the centre", "what_changes": "the number of SiH₃ groups on the centre", "about": "These values are gathered from the members' own records, and the series may have further members that aren't given here. A pair of members is compared in the methods that have both. The methods disagree on it if two put it in opposite orders, each by more than any stated margin, and it's otherwise too close to tell if one is within that margin. Signs are counted likewise. A percentage is null where the mean size is within the margin. Agreement between methods doesn't show that they're right.", "quantities": [{"quantity": "the free-energy barrier at 25 °C, in kJ/mol, as the largest rise from the separate reactants, their complex or an intermediate", "methods_and_checks": ["Each cluster is a free molecule, whose name gives the bond that breaks after a dash, or as atoms 1 and 2 of its SMILES, and one step's rate isn't a film's etch rate. The functionals' values are def2-TZVPD single points by PySCF 2.15.1, in SMD water unless another continuum is named, on B3LYP-D4's structures, which a learned potential proposed, and with B3LYP-D4's vibrations. Any CCSD(T) is Psi4 1.11's DLPNO, with MP2's correction to the basis limit and ωB97M-V's solvation. The separate reactants are the cluster alone, and the etchant with its waters, each at 1 mol/L but for water, which is pure. Every method's barrier is along the path whose top is the lowest found by ωB97M-V, though it may start from a minimum beside that path, and every method's highest free energy is on that same path, which needn't be the lowest by the other methods. These calculations missed their check against measurements. ωB97M-V's barriers are 13 kJ/mol (17%) off on average for molecules in water, and order 49 of 53 clearly different pairs rightly, but its differences are about as far off as the measured ones are large. Against films' etch rates it's 27 kJ/mol (30%) off for Si, Ge and their compounds, and 44 (54%) too low for metals' oxides. It orders only 24 of 35 clear pairs of films rightly, and wrongly makes nitride faster than silica in dilute HF, and Ge slower than Si in H₂O₂.", "In our oxidations by peroxides, ωB97M-V is on average 14 kJ/mol (about 12% of the barrier) above CCSD(T) at 100 highest saddles whose O–O is over 1.7 Å, by up to 49, but on average level with it at 292 shorter ones. So a barrier with a long O–O is probably too high, and its choice between two mechanisms with unlike O–O lengths is unreliable.", "The products' complex is the lowest oxidised form that was found, which may lie further steps beyond the last saddle."], "members": [{"member": "Si(OH)₃–SiH₃", "note": "Oxidation in several steps.", "ωB97M-V": 42.6, "PBE0-D3(BJ)": 41.7, "r²SCAN-D4": 33.6, "LC-ωPBE-D3(BJ)": 70.2, "ωB97M-V in C-PCM": 42.0}, {"member": "Si(SiH₃)(OH)₂–SiH₃", "note": "Oxidation in several steps.", "ωB97M-V": 33.4, "PBE0-D3(BJ)": 43.5, "r²SCAN-D4": 36.4, "LC-ωPBE-D3(BJ)": 61.9, "ωB97M-V in C-PCM": 37.6}, {"member": "Si(SiH₃)₂(OH)–SiH₃", "note": "Oxidation in several steps.", "ωB97M-V": 34.8, "PBE0-D3(BJ)": 45.2, "r²SCAN-D4": 39.0, "LC-ωPBE-D3(BJ)": 49.5, "ωB97M-V in C-PCM": 33.5}], "agreement": {"margin": 4.0, "all methods": {"on_each_member's_sign": {"agree": 3, "disagree": 0}, "on_each_pair's_order": {"agree": 0, "disagree": 1, "too_close_to_tell": 2}}, "PBE0-D3(BJ) against ωB97M-V": {"on_each_member's_sign": {"agree": 3, "disagree": 0}, "on_each_pair's_order": {"agree": 0, "disagree": 0, "too_close_to_tell": 3}, "mean_difference": 6.53, "mean_absolute_difference_as_percent_of_the_mean_size": 19.3, "mean_absolute_difference_in_changes_between_members_as_percent_of_their_mean_size": 122.8}, "r²SCAN-D4 against ωB97M-V": {"on_each_member's_sign": {"agree": 3, "disagree": 0}, "on_each_pair's_order": {"agree": 0, "disagree": 1, "too_close_to_tell": 2}, "mean_difference": -0.6, "mean_absolute_difference_as_percent_of_the_mean_size": 14.6, "mean_absolute_difference_in_changes_between_members_as_percent_of_their_mean_size": 143.5}, "LC-ωPBE-D3(BJ) against ωB97M-V": {"on_each_member's_sign": {"agree": 3, "disagree": 0}, "on_each_pair's_order": {"agree": 2, "disagree": 0, "too_close_to_tell": 1}, "mean_difference": 23.6, "mean_absolute_difference_as_percent_of_the_mean_size": 63.9, "mean_absolute_difference_in_changes_between_members_as_percent_of_their_mean_size": 150.0}, "ωB97M-V in C-PCM against ωB97M-V": {"on_each_member's_sign": {"agree": 3, "disagree": 0}, "on_each_pair's_order": {"agree": 2, "disagree": 0, "too_close_to_tell": 1}, "mean_difference": 0.767, "mean_absolute_difference_as_percent_of_the_mean_size": 5.5, "mean_absolute_difference_in_changes_between_members_as_percent_of_their_mean_size": 59.8}}}, {"quantity": "the path's highest free energy above the separate reactants at 25 °C, in kJ/mol", "methods_and_checks": ["Each cluster is a free molecule, whose name gives the bond that breaks after a dash, or as atoms 1 and 2 of its SMILES, and one step's rate isn't a film's etch rate. The functionals' values are def2-TZVPD single points by PySCF 2.15.1, in SMD water unless another continuum is named, on B3LYP-D4's structures, which a learned potential proposed, and with B3LYP-D4's vibrations. Any CCSD(T) is Psi4 1.11's DLPNO, with MP2's correction to the basis limit and ωB97M-V's solvation. The separate reactants are the cluster alone, and the etchant with its waters, each at 1 mol/L but for water, which is pure. Every method's barrier is along the path whose top is the lowest found by ωB97M-V, though it may start from a minimum beside that path, and every method's highest free energy is on that same path, which needn't be the lowest by the other methods. These calculations missed their check against measurements. ωB97M-V's barriers are 13 kJ/mol (17%) off on average for molecules in water, and order 49 of 53 clearly different pairs rightly, but its differences are about as far off as the measured ones are large. Against films' etch rates it's 27 kJ/mol (30%) off for Si, Ge and their compounds, and 44 (54%) too low for metals' oxides. It orders only 24 of 35 clear pairs of films rightly, and wrongly makes nitride faster than silica in dilute HF, and Ge slower than Si in H₂O₂.", "In our oxidations by peroxides, ωB97M-V is on average 14 kJ/mol (about 12% of the barrier) above CCSD(T) at 100 highest saddles whose O–O is over 1.7 Å, by up to 49, but on average level with it at 292 shorter ones. So a barrier with a long O–O is probably too high, and its choice between two mechanisms with unlike O–O lengths is unreliable.", "The products' complex is the lowest oxidised form that was found, which may lie further steps beyond the last saddle."], "members": [{"member": "Si(OH)₃–SiH₃", "ωB97M-V": 42.6, "PBE0-D3(BJ)": 34.1, "r²SCAN-D4": 25.4, "LC-ωPBE-D3(BJ)": 70.2, "ωB97M-V in C-PCM": 30.6}, {"member": "Si(SiH₃)(OH)₂–SiH₃", "ωB97M-V": 29.1, "PBE0-D3(BJ)": 29.0, "r²SCAN-D4": 22.8, "LC-ωPBE-D3(BJ)": 60.3, "ωB97M-V in C-PCM": 19.8}, {"member": "Si(SiH₃)₂(OH)–SiH₃", "ωB97M-V": 34.8, "PBE0-D3(BJ)": 37.0, "r²SCAN-D4": 31.4, "LC-ωPBE-D3(BJ)": 49.5, "ωB97M-V in C-PCM": 20.6}], "agreement": {"margin": 4.0, "all methods": {"on_each_member's_sign": {"agree": 3, "disagree": 0}, "on_each_pair's_order": {"agree": 0, "disagree": 2, "too_close_to_tell": 1}}, "PBE0-D3(BJ) against ωB97M-V": {"on_each_member's_sign": {"agree": 3, "disagree": 0}, "on_each_pair's_order": {"agree": 2, "disagree": 0, "too_close_to_tell": 1}, "mean_difference": -2.13, "mean_absolute_difference_as_percent_of_the_mean_size": 10.1, "mean_absolute_difference_in_changes_between_members_as_percent_of_their_mean_size": 79.3}, "r²SCAN-D4 against ωB97M-V": {"on_each_member's_sign": {"agree": 3, "disagree": 0}, "on_each_pair's_order": {"agree": 1, "disagree": 1, "too_close_to_tell": 1}, "mean_difference": -8.97, "mean_absolute_difference_as_percent_of_the_mean_size": 25.3, "mean_absolute_difference_in_changes_between_members_as_percent_of_their_mean_size": 102.2}, "LC-ωPBE-D3(BJ) against ωB97M-V": {"on_each_member's_sign": {"agree": 3, "disagree": 0}, "on_each_pair's_order": {"agree": 2, "disagree": 1}, "mean_difference": 24.5, "mean_absolute_difference_as_percent_of_the_mean_size": 69.0, "mean_absolute_difference_in_changes_between_members_as_percent_of_their_mean_size": 122.2}, "ωB97M-V in C-PCM against ωB97M-V": {"on_each_member's_sign": {"agree": 3, "disagree": 0}, "on_each_pair's_order": {"agree": 2, "disagree": 0, "too_close_to_tell": 1}, "mean_difference": -11.8, "mean_absolute_difference_as_percent_of_the_mean_size": 33.3, "mean_absolute_difference_in_changes_between_members_as_percent_of_their_mean_size": 36.3}}}]}